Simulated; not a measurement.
{"material": "I-42d MgGeAs₂(001) on Pnma MoO₃(100)", "family": "junctions of semiconductors and insulators", "design": {"substrate": "MoO3", "film": "MgGeAs2", "fit": 1}, "method": "One abrupt interface between two stoichiometric slabs in vacuum, at 0 K, with the film strained to the substrate. Indices are on the axes of each space group's standard setting. Each crystal was relaxed beforehand in r²SCAN+rVV10 in VASP. The learned potential PET-MAD ranked its faces and endings, and with D3 chose the arrangement, and but for magnetic metals and some other magnets set the film's thinning and inner displacements and each slab's far face, which DFT holds as they are. r²SCAN+rVV10 in our DFT code (PAW, 480 eV, dipole correction) relaxed up to 6 Å on each side of the interface, and the same atoms of each slab alone, for up to three pairs of endings. The values are those of the pair with the highest work of separation less the cost of its two cuts, which is the potential's less what the bare slabs gain in DFT. Band edges are those of the unstrained bulk crystals in HSE06, plus any spin–orbit shift from r²SCAN in VASP, lined up by the atoms' potentials in each slab's middle, and followed to the interface along any field there.", "check_against_measurements": {"summary": "The valence offsets were compared with published measurements on 103 pairs, whatever face was measured, and the conduction offsets on 40, many of them derived from measured gaps. They were 0.91 and 0.93 eV off (root mean square). Half of the valence offsets were within 0.38 eV, but 19 missed by over 1 eV, and the worst by 3.9 eV. Sorted afterwards, those with a face that is said to be made neutral by a partly filled plane, or with a warning of a field, did no better than predicting no change, and those with a gap of over 6 eV were about 1.2 eV off. The work and the dipole are unchecked. About a fifth of the library was added after this comparison: most of its magnets, ordered alloys and semimetals, every crystal of over 24 atoms, and those with Pr, Nd or a noble gas.", "properties": {"valence offset": {"bar": "missed, with a mean error in a change of 0.92 eV, against a bar of 0.35 and 1.76 for predicting no change", "least_change_taken_as_resolved": "0.95 eV"}, "conduction offset": {"bar": "missed, with a mean error in a change of 0.70 eV, against a bar of 0.35 and 1.42 for predicting no change", "least_change_taken_as_resolved": "0.95 eV"}}}, "known_limit": "Our DFT code often warns that a k-mesh, which is shifted off Γ, lacks the crystal's symmetry. For 107 bulk crystals with that warning, the HSE06 gaps were within 0.1 eV of VASP's. Its effect on the slabs is untested.", "warnings": ["Nothing tests how far the two crystals would react in time, or whether this interface could be grown. Other faces, endings or oxygen contents can give very different values."], "caution": "Some of these results are doubtful; see the notes after them.", "substrate": {"formula": "MoO3", "space_group": "Pnma", "lattice_lengths_A": [13.616, 3.687, 3.901], "face": "(100)", "cells_in_the_ending": 1, "outer_planes_before_relaxing": "O, MoO at 1.8 Å, O at 2.2 Å", "on_the_relaxed_bare_face": "each element's outermost atom lies at a depth of 0.0 Å for O and 1.7 Å for Mo", "hse06_gap_eV": 3.2, "r2scan_rvv10_gap_without_spin_orbit_coupling_eV": 2.25, "spin_orbit_coupling_included": true, "bare_ionisation_energy_eV": 9.58, "bare_electron_affinity_eV": 6.37}, "film": {"formula": "MgGeAs2", "space_group": "I-42d", "lattice_lengths_A": [5.944, 5.944, 11.071], "face": "(001)", "cells_in_the_ending": 1, "outer_planes_before_relaxing": "As, MgGe at 1.4 Å, As₂ at 2.8 Å (the cut goes through a plane of As₂, and leaves it partly filled, with As)", "on_the_relaxed_bare_face": "each element's outermost atom lies at a depth of 0.0 Å for As, 0.8 Å for Mg and 1.5 Å for Ge", "note": "The lattice lengths are the unstrained crystal's, and the bare levels the strained film's.", "hse06_gap_eV": 1.51, "r2scan_rvv10_gap_without_spin_orbit_coupling_eV": 1.25, "spin_orbit_coupling_included": true, "bare_ionisation_energy_eV": 5.29, "bare_electron_affinity_eV": 3.78}, "fit": "2 cells of MgGeAs₂(001) on 5 of MoO₃(100), with [110] along [02-1], in 71.9 Å² and 184 atoms; the film is strained by +3.8% and −1.9% in the plane and −1.2% along its normal", "values": {"valence_offset_eV": 2.56, "conduction_offset_eV": 0.87, "work_of_separation_J_per_m2": 1.18, "shortest_distance_across_A": 1.98, "interface_dipole_eV": -1.72, "alignment": "staggered (type II), with the lower conduction edge in MoO₃ and the higher valence edge in MgGeAs₂"}, "standard_errors": {}, "definitions": {"valence_offset_eV": "The film's valence edge less the substrate's.", "conduction_offset_eV": "The film's conduction edge less the substrate's.", "work_of_separation_J_per_m2": "The energy to part the interface into two relaxed slabs, with the film still strained.", "shortest_distance_across_A": "The shortest distance between an atom of the substrate and one of the film.", "interface_dipole_eV": "How far joining raises the film's levels against the substrate's, from where a common vacuum level puts them."}, "search": ["the learned potential PET-MAD, with D3's dispersion, relaxed 32 placings, and has a work of separation of 1.23 J/m² for this one", "MoO₃ ends, before relaxing and in one cell of its face, in O, MoO at 1.8 Å, O at 2.2 Å", "MgGeAs₂ ends, before relaxing and in one cell of its face, in As, MgGe at 1.4 Å, As₂ at 2.8 Å (the cut goes through a plane of As₂, and leaves it partly filled, with As)"], "other_endings": [], "bonding": "shortest distance across 1.98 Å (Ge–O, the film's atom first); contacts within 1.17 times their covalent radii and 0.7 Å of both atoms' shortest: Ge–O 1.4 per nm² at 1.98 Å, Mg–O 5.6 per nm² at 1.98–2.10 Å", "structure": {"cell_A": [[-7.374, 3.901, 0.0], [-3.687, -7.803, 0.0], [0.0, 0.0, 56.0]], "symbols": "O Mo O O O O Mo O O Mo O O O O Mo O O Mo O O O O Mo O O Mo O O O O Mo O O Mo O O O O Mo O O Mo O O O O Mo O O Mo O O O O Mo O O Mo O O O O Mo O O Mo O O O O Mo O O Mo O O O O Mo O O Mo O O O O Mo O O Mo O O O O Mo O O Mo O O O O Mo O O Mo O O O O Mo O O Mo O O O O Mo O As Mg Ge As As Mg Ge As As Mg Ge As As Mg Ge As As Mg Ge As As Mg Ge As As Mg Ge As As Mg Ge As As Mg Ge As As Mg Ge As As Mg Ge As As Mg Ge As As Mg Ge As As Mg Ge As As Mg Ge As As Mg Ge As", "substrate_atoms": 120, "positions_from_the_learned_potential_A": [[-6.45, -3.79, 6.76], [-6.45, -3.62, 8.42], [-6.46, -1.89, 8.63], [-4.61, -3.92, 8.96], [-6.46, 0.0, 10.79], [-4.61, -2.02, 11.09], [-4.61, -0.29, 11.32], [-4.61, -0.13, 12.99], [-6.45, -2.08, 13.58], [-6.45, -2.25, 15.25], [-6.45, -0.08, 15.47], [-4.61, -1.95, 15.78], [-6.45, -1.95, 17.6], [-4.61, -3.82, 17.91], [-4.61, -1.65, 18.13], [-4.61, -1.82, 19.8], [-6.45, -3.77, 20.39], [-6.44, -3.61, 22.04], [-6.43, -1.87, 22.29], [-4.61, -3.9, 22.67], [-6.46, 0.0, 24.38], [-4.62, -1.97, 24.77], [-4.64, -0.2, 24.96], [-4.82, -0.05, 26.69], [-6.45, 0.11, 6.76], [-6.45, 0.28, 8.42], [-6.46, 2.02, 8.63], [-4.61, -0.02, 8.96], [-10.14, -3.9, 10.79], [-4.61, 1.88, 11.09], [-8.3, -4.19, 11.32], [-8.3, -4.04, 12.99], [-6.45, 1.82, 13.58], [-6.45, 1.65, 15.25], [-10.14, -3.98, 15.47], [-4.61, 1.95, 15.78], [-6.45, 1.95, 17.6], [-4.61, 0.08, 17.91], [-4.61, 2.25, 18.13], [-4.61, 2.08, 19.8], [-6.45, 0.13, 20.39], [-6.45, 0.29, 22.04], [-6.46, 2.03, 22.29], [-4.59, 0.03, 22.68], [-10.17, -3.91, 24.42], [-4.62, 1.91, 24.84], [-8.31, -4.12, 24.85], [-8.31, -3.81, 26.6], [-2.77, -3.79, 6.76], [-2.77, -3.62, 8.42], [-2.77, -1.89, 8.63], [-8.3, -0.02, 8.96], [-2.77, 0.0, 10.79], [-8.3, 1.88, 11.09], [-0.92, -0.29, 11.32], [-0.92, -0.13, 12.99], [-2.77, -2.08, 13.58], [-2.77, -2.25, 15.25], [-2.77, -0.08, 15.47], [-8.3, 1.95, 15.78], [-2.77, -1.95, 17.6], [-8.3, 0.08, 17.91], [-0.92, -1.65, 18.13], [-0.92, -1.82, 19.8], [-2.77, -3.77, 20.39], [-2.76, -3.62, 22.04], [-2.78, -1.88, 22.31], [-8.3, 0.01, 22.6], [-2.77, -0.01, 24.6], [-8.29, 1.86, 24.85], [-0.92, -0.3, 24.94], [-0.83, -0.07, 26.67], [-2.77, 0.11, 6.76], [-2.77, 0.28, 8.42], [-6.46, -5.79, 8.63], [-0.93, -0.02, 8.96], [-6.46, -3.9, 10.79], [-4.61, -5.92, 11.09], [-4.61, -4.19, 11.32], [-4.61, -4.04, 12.99], [-6.45, -5.99, 13.58], [-6.45, -6.15, 15.25], [-6.45, -3.98, 15.47], [-4.61, -5.85, 15.78], [-6.45, -5.85, 17.6], [-0.92, 0.08, 17.91], [-4.61, -5.55, 18.13], [-4.61, -5.72, 19.8], [-2.77, 0.13, 20.39], [-2.77, 0.3, 22.04], [-6.44, -5.77, 22.29], [-0.95, 0.02, 22.7], [-6.45, -3.9, 24.44], [-4.6, -5.84, 25.03], [-4.6, -4.01, 24.91], [-4.61, -3.84, 26.64], [-10.14, -3.79, 6.76], [-10.14, -3.62, 8.42], [-2.77, -5.79, 8.63], [-8.3, -3.92, 8.96], [-2.77, -3.9, 10.79], [-8.3, -2.02, 11.09], [-8.3, -0.29, 11.32], [-8.3, -0.13, 12.99], [-10.14, -2.08, 13.58], [-10.14, -2.25, 15.25], [-2.77, -3.98, 15.47], [-8.3, -1.95, 15.78], [-2.77, -5.85, 17.6], [-8.3, -3.82, 17.91], [-8.3, -1.65, 18.13], [-8.3, -1.82, 19.8], [-10.14, -3.77, 20.39], [-10.15, -3.62, 22.05], [-2.78, -5.79, 22.3], [-8.3, -3.91, 22.65], [-2.74, -3.89, 24.45], [-8.31, -2.05, 24.61], [-8.27, -0.32, 24.9], [-8.13, -0.3, 26.6], [-1.38, -0.58, 49.24], [-4.78, -2.68, 47.82], [-7.73, -1.29, 47.53], [-3.66, -0.83, 46.34], [-7.17, 0.85, 46.48], [-1.73, -2.0, 45.01], [-3.61, -5.83, 44.95], [-2.8, -3.97, 43.64], [-0.71, 0.05, 43.64], [-8.21, -0.98, 42.21], [-4.52, -2.93, 42.26], [-7.32, 1.13, 40.9], [-3.56, -1.15, 40.9], [-3.6, -5.86, 39.5], [-1.75, -1.96, 39.51], [-0.96, -0.07, 38.17], [-2.55, -3.85, 38.17], [-4.52, -2.93, 36.74], [-8.21, -0.98, 36.79], [-3.64, -0.82, 35.44], [-7.24, 0.8, 35.43], [-1.75, -1.96, 34.03], [-3.6, -5.86, 34.04], [-2.82, -3.94, 32.74], [-0.71, 0.01, 32.72], [-8.17, -0.78, 31.24], [-4.56, -2.85, 31.42], [-7.22, 1.16, 29.78], [-3.52, -1.32, 29.95], [-4.65, -5.92, 27.07], [-1.98, -2.58, 28.45], [-2.96, -5.13, 28.93], [-6.91, -2.53, 49.24], [-6.63, 3.18, 47.82], [-2.2, 0.66, 47.53], [-9.19, -2.78, 46.34], [-5.33, -5.0, 46.48], [-7.26, -3.95, 45.01], [-5.45, 0.02, 44.95], [-4.65, 1.88, 43.64], [-6.24, -1.9, 43.64], [-2.68, 0.97, 42.21], [-6.36, 2.92, 42.26], [-5.48, -4.72, 40.9], [-9.09, -3.1, 40.9], [-5.44, -0.01, 39.5], [-7.28, -3.91, 39.51], [-6.49, -2.02, 38.17], [-4.4, 2.0, 38.17], [-6.36, 2.92, 36.74], [-2.68, 0.97, 36.79], [-9.17, -2.77, 35.44], [-5.4, -5.05, 35.43], [-7.28, -3.91, 34.03], [-5.44, -0.01, 34.04], [-4.64, 1.91, 32.63], [-6.33, -1.88, 32.74], [-2.74, 0.77, 31.25], [-6.42, 2.93, 31.23], [-4.99, -5.02, 30.31], [-8.95, -2.98, 30.01], [-5.05, 0.31, 28.6], [-7.28, -3.18, 28.13], [-6.71, -5.53, 28.64]], "relaxed_positions_A": [[-6.45, -3.79, 6.76], [-6.45, -3.62, 8.42], [-6.46, -1.89, 8.63], [-4.61, -3.92, 8.96], [-6.46, 0.0, 10.79], [-4.61, -2.02, 11.09], [-4.61, -0.29, 11.32], [-4.61, -0.13, 12.99], [-6.45, -2.08, 13.58], [-6.45, -2.25, 15.25], [-6.45, -0.08, 15.47], [-4.61, -1.95, 15.78], [-6.45, -1.95, 17.6], [-4.61, -3.82, 17.91], [-4.61, -1.65, 18.13], [-4.61, -1.82, 19.8], [-6.45, -3.77, 20.39], [-6.45, -3.61, 22.05], [-6.45, -1.87, 22.27], [-4.61, -3.86, 22.61], [-6.45, -0.03, 24.36], [-4.59, -1.93, 24.76], [-4.63, -0.04, 24.94], [-4.73, -0.02, 26.68], [-6.45, 0.11, 6.76], [-6.45, 0.28, 8.42], [-6.46, 2.02, 8.63], [-4.61, -0.02, 8.96], [-10.14, -3.9, 10.79], [-4.61, 1.88, 11.09], [-8.3, -4.19, 11.32], [-8.3, -4.04, 12.99], [-6.45, 1.82, 13.58], [-6.45, 1.65, 15.25], [-10.14, -3.98, 15.47], [-4.61, 1.95, 15.78], [-6.45, 1.95, 17.6], [-4.61, 0.08, 17.91], [-4.61, 2.25, 18.13], [-4.61, 2.08, 19.8], [-6.45, 0.13, 20.39], [-6.45, 0.3, 22.05], [-6.46, 2.04, 22.26], [-4.6, 0.06, 22.63], [-10.17, -3.94, 24.37], [-4.61, 1.93, 24.82], [-8.3, -4.01, 24.87], [-8.32, -3.83, 26.62], [-2.77, -3.79, 6.76], [-2.77, -3.62, 8.42], [-2.77, -1.89, 8.63], [-8.3, -0.02, 8.96], [-2.77, 0.0, 10.79], [-8.3, 1.88, 11.09], [-0.92, -0.29, 11.32], [-0.92, -0.13, 12.99], [-2.77, -2.08, 13.58], [-2.77, -2.25, 15.25], [-2.77, -0.08, 15.47], [-8.3, 1.95, 15.78], [-2.77, -1.95, 17.6], [-8.3, 0.08, 17.91], [-0.92, -1.65, 18.13], [-0.92, -1.82, 19.8], [-2.77, -3.77, 20.39], [-2.76, -3.6, 22.05], [-2.76, -1.85, 22.27], [-8.29, 0.04, 22.58], [-2.75, 0.01, 24.43], [-8.31, 1.92, 24.83], [-0.93, -0.2, 24.92], [-0.9, -0.03, 26.65], [-2.77, 0.11, 6.76], [-2.77, 0.28, 8.42], [-6.46, -5.79, 8.63], [-0.93, -0.02, 8.96], [-6.46, -3.9, 10.79], [-4.61, -5.92, 11.09], [-4.61, -4.19, 11.32], [-4.61, -4.04, 12.99], [-6.45, -5.99, 13.58], [-6.45, -6.15, 15.25], [-6.45, -3.98, 15.47], [-4.61, -5.85, 15.78], [-6.45, -5.85, 17.6], [-0.92, 0.08, 17.91], [-4.61, -5.55, 18.13], [-4.61, -5.72, 19.8], [-2.77, 0.13, 20.39], [-2.77, 0.3, 22.05], [-6.45, -5.76, 22.27], [-0.93, 0.05, 22.64], [-6.45, -3.9, 24.4], [-4.59, -5.79, 25.01], [-4.6, -3.85, 24.93], [-4.63, -3.79, 26.66], [-10.14, -3.79, 6.76], [-10.14, -3.62, 8.42], [-2.77, -5.79, 8.63], [-8.3, -3.92, 8.96], [-2.77, -3.9, 10.79], [-8.3, -2.02, 11.09], [-8.3, -0.29, 11.32], [-8.3, -0.13, 12.99], [-10.14, -2.08, 13.58], [-10.14, -2.25, 15.25], [-2.77, -3.98, 15.47], [-8.3, -1.95, 15.78], [-2.77, -5.85, 17.6], [-8.3, -3.82, 17.91], [-8.3, -1.65, 18.13], [-8.3, -1.82, 19.8], [-10.14, -3.77, 20.39], [-10.15, -3.6, 22.05], [-2.76, -5.76, 22.26], [-8.3, -3.88, 22.63], [-2.75, -3.89, 24.39], [-8.33, -2.02, 24.68], [-8.27, -0.21, 24.91], [-8.13, -0.18, 26.59], [-1.35, -0.62, 49.32], [-4.75, -2.71, 47.9], [-7.69, -1.33, 47.6], [-3.63, -0.87, 46.42], [-7.14, 0.81, 46.56], [-1.7, -2.04, 45.09], [-3.57, -5.87, 45.02], [-2.77, -4.0, 43.71], [-0.68, 0.01, 43.71], [-8.17, -1.02, 42.29], [-4.49, -2.97, 42.33], [-7.29, 1.09, 40.98], [-3.52, -1.18, 40.98], [-3.56, -5.9, 39.58], [-1.72, -2.0, 39.58], [-0.93, -0.1, 38.24], [-2.52, -3.89, 38.24], [-4.49, -2.97, 36.82], [-8.17, -1.02, 36.87], [-3.6, -0.86, 35.51], [-7.21, 0.77, 35.51], [-1.72, -2.0, 34.11], [-3.56, -5.9, 34.11], [-2.78, -3.98, 32.8], [-0.67, -0.04, 32.81], [-8.13, -0.83, 31.31], [-4.52, -2.89, 31.47], [-7.18, 1.09, 29.81], [-3.48, -1.36, 29.98], [-4.68, -5.85, 27.02], [-1.98, -2.71, 28.53], [-2.99, -5.19, 28.97], [-6.88, -2.57, 49.32], [-6.59, 3.14, 47.9], [-2.16, 0.62, 47.6], [-9.16, -2.82, 46.42], [-5.3, -5.04, 46.56], [-7.23, -3.99, 45.09], [-5.42, -0.02, 45.02], [-4.61, 1.85, 43.71], [-6.21, -1.94, 43.71], [-2.64, 0.93, 42.29], [-6.33, 2.88, 42.33], [-5.45, -4.76, 40.98], [-9.05, -3.13, 40.98], [-5.41, -0.05, 39.58], [-7.25, -3.95, 39.58], [-6.46, -2.05, 38.24], [-4.36, 1.96, 38.24], [-6.33, 2.88, 36.82], [-2.64, 0.93, 36.87], [-9.13, -2.81, 35.51], [-5.37, -5.09, 35.51], [-7.25, -3.95, 34.11], [-5.41, -0.05, 34.11], [-4.61, 1.87, 32.7], [-6.29, -1.92, 32.82], [-2.69, 0.7, 31.35], [-6.4, 2.88, 31.29], [-5.0, -5.06, 30.36], [-8.94, -3.0, 30.07], [-4.98, 0.3, 28.61], [-7.3, -3.17, 28.18], [-6.71, -5.5, 28.66]], "largest_force_eV_per_A": 0.062}, "notes_on_the_results": {"warnings": ["MgGeAs₂'s bare levels, and so the dipole, are those of its partly filled plane, and may be far from a real surface's. So may the line-up, where the crystals hardly bond.", "The joined cell has next to no gap in r²SCAN, so the offsets depend on how the states there are filled.", "The joined cell has rearranged, moving an atom of As in MgGeAs₂ by 2.2 Å, and another search could end elsewhere."]}, "run_times": ["structure search with the learned potential PET-MAD and D3 (184 atoms): 591 s on 16 vCPUs (AMD EPYC).", "r²SCAN+rVV10 potentials and edges of a bulk crystal in our DFT code, 2 runs (8 to 16 atoms): 6 s each on 16 vCPUs (AMD EPYC).", "HSE06 band edges of a bulk crystal in our DFT code, 2 runs (8 to 16 atoms): 13 to 21 s each on 16 vCPUs (AMD EPYC, Intel Xeon).", "r²SCAN+rVV10 relaxation of a slab in our DFT code, 3 runs (64 to 184 atoms): 57 to 876 s each on 16 vCPUs (AMD EPYC, Intel Xeon).", "r²SCAN+rVV10 single point of a slab in our DFT code (184 atoms): 378 s on 60 vCPUs (AMD EPYC).", "r²SCAN+rVV10 single point of a slab in our DFT code, 2 runs (64 to 120 atoms): 67 to 90 s each on 16 vCPUs (AMD EPYC)."]}